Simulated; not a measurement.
{"property": "cleavage with guests", "host": "AlN", "host_structure": "wurtzite", "plane": "(1 0 -1 0)", "guest": "B on Al sites", "coverage": "1.62 per nm², which is 1 in 4 of the plane's own cells", "series": ["The cleavage of wurtzite AlN on (1 0 -1 0), with guests on Al sites, 1 in 4 cells", "The cleavage of wurtzite AlN on (1 0 -1 0), with B on Al sites"], "definition": "The guests lie in an ordered sheet at the cut. The work of separation is the energy to part the crystal at a cut, per unit area, and so is the sum of the two new faces' energies. The rigid one moves the two sides apart with no atom relaxed, and the traction is its slope with the opening. The relaxed work's change for each guest is the guest's energy on the new face less that in the crystal, which is the segregation energy in Rice and Wang's theory of embrittlement. A negative one weakens the crystal. The number of guests is fixed, as in a fast fracture, and every cell is neutral. The relaxed work takes them from their lowest form in the crystal to their lowest on a face, and the rigid one parts the crystal as it has relaxed around them. The rigid values are those of one cut. The cut one layer further along, or one that leaves the guests on the other half, can be weaker. Other defects of the same atoms in the crystal, such as an interstitial guest beside a vacancy, weren't searched, and may be lower. The z axis is the plane's normal, so a slab's upper face is (1 0 -1 0).", "method": "r²SCAN in VASP 6.6.1 (a patched build), on 64 sites that are 10.8 Å thick, in a cell of 7.96 × 7.96 Å at 77°, with about 12.5 Å of vacuum once they're apart. The learned potential PET-MAD ranked the plane's cuts, of which r²SCAN's lowest was taken, and searched the clean faces for a reconstruction in this cell. It then relaxed the guest from the faces' outermost Al sites, and from each sort of Al site in the crystal, in 58 relaxations. r²SCAN relaxed the lowest forms, and every value and structure here is DFT's. In the crystal the plane's lattice and the cell's lean were held, and its height relaxed on the coarser mesh, so the traction at no opening isn't quite zero. The guest was given no moment of its own in its relaxations. Proposed forms in which a layer peels off were left out, since in a metastable crystal they begin another phase. So were clean faces on which the search's heat or hard shakes had put an atom on another element's site, or sunk one metal below another, which takes diffusion. The slab's middle, with 16 of its atoms, was held as in the crystal. The rest was relaxed on 8 k-points, and the energy is on 25 k-points, with Gaussian smearing of 0.1 eV and, where its faces differ, a dipole correction. A relaxation had that only if the slab has a gap and its two vacuum levels differ by over 1 eV. The closed cell has the same points in the plane, and its cut was opened by lengthening its third vector, with fewer points along that as it opens. All values are from plane waves to 600 eV and the PAW datasets Al, N_GW_new and B_GW. Stresses were corrected for the basis's Pulay stress. Moments, parallel on each face, were tried on the atoms that lose bonds, in the rigid cut and in any low slab with a gap under 0.6 eV. A magnetic state is given if it's over 4 meV lower, so where moments are just setting in, a traction can be too high by a few per cent of the peak. PBEsol and r²SCAN+rVV10 repeated the key energies, and the traction at r²SCAN's peak, as single points on its structures, strained to their own lattices, but for r²SCAN+rVV10, which is on r²SCAN's. HSE06 repeated the relaxed work on the unstrained structures and 4 k-points, with r²SCAN's change to the finer mesh added. The other functionals had the starting moments of r²SCAN's magnetic states, and tried no others. Bader's charges are from critic2. Neighbours are listed out to 2.30 Å, or to 1.22 times the nearest one's distance if that is more, and gaps are those on the k-mesh. There is no spin–orbit coupling, zero-point motion or temperature.", "known_errors": "Values of this sort haven't been checked against measurements. In a few tests, a finer k-mesh, a thicker slab or single points in a second code, our DFT code, moved a guest's change in the relaxed work by about 0.01 eV, or under 1% of its cell's work. A harder search of 9 random cases moved none by over 0.01 eV. Those forms are included, but a face, or a guest on a site, may have a lower one too. The changes in the rigid work and the traction depend far more on the guest's form, and on how it lies to the cut: with N in AlN, two equally low forms give the first as 0.0 and −1.0 eV. ", "doubts": ["Some of these results are doubtful; see the notes after them."], "change_in_the_relaxed_work_eV_per_guest": {"r2SCAN": -2.39, "PBEsol": -2.18, "r2SCAN+rVV10": -2.37, "HSE06": -2.33}, "agreement_on_that_change": "The methods agree on the sign. They span 0.21 eV, or 9% of their mean size.", "change_in_the_relaxed_work_percent": {"r2SCAN": -12.8, "PBEsol": -12.0, "r2SCAN+rVV10": -11.7, "HSE06": -12.9}, "change_in_the_rigid_work_eV_per_guest": {"r2SCAN": -0.39, "PBEsol": -0.19, "r2SCAN+rVV10": -0.36}, "change_in_the_peak_traction_percent": {"r2SCAN": 0.0, "PBEsol": 1.1, "r2SCAN+rVV10": 0.0}, "agreement_on_the_traction's_change": "Every method is within 1.5 percentage points of zero.", "relaxed_work_of_separation_J_per_m2": {"with_guests": {"r2SCAN": 4.22, "PBEsol": 4.13, "r2SCAN+rVV10": 4.62, "HSE06": 4.07}, "clean": {"r2SCAN": 4.84, "PBEsol": 4.69, "r2SCAN+rVV10": 5.24, "HSE06": 4.67}}, "peak_traction_GPa": {"with_guests": {"r2SCAN": 44.5, "PBEsol": 42.5, "r2SCAN+rVV10": 45.4}, "clean": {"r2SCAN": 44.5, "PBEsol": 42.1, "r2SCAN+rVV10": 45.3}}, "cut": {"bonds_broken_in_the_cell": "8 Al–N of 1.89 Å", "outermost_atoms": "4 Al + 4 N on both faces", "gap_between_its_atomic_planes_ang": 1.79}, "perfect_crystal_r2SCAN": {"space_group": "P6_3mc (186)", "conventional_cell_to_which_the_indices_refer": {"a_ang": 3.105, "c_ang": 4.975, "gamma": 120.0}, "gap_eV": 4.93, "atoms": [{"element": "Al", "neighbours_ang": "3 N at 1.887, 1 N at 1.899", "bader_charge_e": 2.41}, {"element": "N", "neighbours_ang": "3 Al at 1.887, 1 Al at 1.899", "bader_charge_e": -2.41}]}, "guest_in_the_crystal_r2SCAN": {"distance_from_the_cut's_middle_ang": 0.88, "neighbours_ang": "2 N at 1.666, 2 N at 1.685", "bader_charge_e": 2.16, "expansion_along_the_normal_ang": -0.09, "gap_eV": 4.9, "starts_on_the_coarser_mesh": [{"start": "one of the search's", "ended": "as the one given"}, {"start": "a shake of the best", "energy_eV": 0.0}], "structure": {"cell_ang": [[6.21, -4.975, 0.0], [6.21, 4.975, 0.0], [0.0, 0.0, 10.669]], "atoms_ang": ["Al 0.000 0.066 0.870", "N 0.000 -1.842 0.881", "Al 1.544 -2.476 1.768", "N 1.534 -4.386 1.760", "Al 1.555 0.005 3.553", "N 1.558 -1.893 3.563", "Al 3.121 -2.481 4.446", "N 3.102 -4.381 4.445", "Al 3.108 0.008 6.237", "N 3.130 -1.894 6.255", "Al 4.700 -2.484 7.150", "N 4.662 -4.373 7.106", "Al 4.694 -0.026 8.916", "N 4.828 -1.956 8.995", "N 6.210 -4.175 9.775", "Al 3.110 0.007 0.887", "N 3.101 -1.886 0.892", "Al 4.670 -2.485 1.720", "N 4.650 -4.373 1.770", "Al 4.663 0.007 3.549", "N 4.672 -1.892 3.523", "Al 6.210 -2.484 4.433", "N 6.210 -4.381 4.438", "Al 6.210 0.010 6.229", "N 6.210 -1.884 6.216", "Al 7.720 -2.484 7.150", "N 7.758 -4.373 7.106", "Al 7.725 -0.026 8.916", "N 7.591 -1.956 8.995", "Al 9.278 -2.478 9.787", "N 9.335 -4.378 9.771", "Al 6.210 -0.027 0.842", "N 6.210 -1.956 0.688", "Al 7.749 -2.485 1.720", "N 7.769 -4.373 1.770", "Al 7.757 0.007 3.549", "N 7.748 -1.892 3.523", "Al 9.299 -2.481 4.446", "N 9.318 -4.381 4.445", "Al 9.311 0.008 6.237", "N 9.290 -1.894 6.255", "Al 10.860 -2.478 7.131", "N 10.869 -4.385 7.132", "Al 10.876 0.069 8.903", "N 10.850 -1.843 8.909", "Al 12.419 -2.457 9.777", "N 12.419 -4.333 9.773", "Al 9.309 0.007 0.887", "N 9.319 -1.886 0.892", "Al 10.876 -2.476 1.768", "N 10.885 -4.386 1.760", "Al 10.865 0.005 3.553", "N 10.862 -1.893 3.563", "Al 12.419 -2.482 4.449", "N 12.419 -4.376 4.445", "Al 12.419 0.002 6.224", "N 12.419 -1.896 6.238", "Al 13.979 -2.478 7.131", "N 13.970 -4.385 7.132", "Al 13.963 0.069 8.903", "N 13.989 -1.843 8.909", "Al 15.561 -2.478 9.787", "N 15.504 -4.378 9.771", "B 6.210 -2.510 9.784"]}}, "guest_on_a_face_r2SCAN": {"face": "upper", "height_over_the_host's_outermost_atom_ang": -0.52, "neighbours_ang": "1 N at 1.404, 2 N at 1.565", "bader_charge_e": 2.23, "slab_gap_eV": 3.52, "ionisation_energy_of_the_highest_filled_level_which_may_be_a_surface_state_eV": {"upper_face": 5.99, "lower_face": 5.9}, "starts_on_the_coarser_mesh": [{"start": "one of the search's", "ended": "as the one given"}, {"start": "a shake of the best", "energy_eV": 0.0}], "structure": {"cell_ang": [[6.21, -4.975, 0.0], [6.21, 4.975, 0.0], [0.0, 0.0, 21.5]], "atoms_ang": ["Al -0.001 0.863 6.569", "N -0.001 -2.384 6.318", "Al 1.552 -1.793 7.033", "N 1.552 -4.877 7.105", "Al 1.552 -0.025 9.020", "N 1.552 -1.896 8.994", "Al 3.104 -2.476 9.835", "N 3.104 -4.375 9.835", "Al 3.104 0.011 11.628", "N 3.104 -1.887 11.628", "Al 4.679 -2.508 12.448", "N 4.655 -4.376 12.481", "Al 4.648 0.604 14.369", "N 4.853 -2.334 14.381", "N 6.209 -4.946 15.155", "Al 3.104 0.863 6.570", "N 3.104 -2.384 6.317", "Al 4.656 -1.793 7.033", "N 4.657 -4.877 7.105", "Al 4.657 -0.027 9.022", "N 4.656 -1.898 8.991", "Al 6.209 -2.476 9.835", "N 6.209 -4.375 9.835", "Al 6.209 0.011 11.628", "N 6.209 -1.887 11.628", "Al 7.739 -2.508 12.448", "N 7.763 -4.376 12.481", "Al 7.770 0.604 14.369", "N 7.565 -2.334 14.381", "Al 9.246 -1.669 14.897", "N 9.294 -4.901 15.100", "Al 6.209 0.863 6.572", "N 6.209 -2.384 6.317", "Al 7.762 -1.793 7.033", "N 7.761 -4.877 7.105", "Al 7.761 -0.027 9.022", "N 7.762 -1.898 8.991", "Al 9.314 -2.476 9.835", "N 9.314 -4.375 9.835", "Al 9.314 0.011 11.628", "N 9.314 -1.887 11.628", "Al 10.861 -2.519 12.447", "N 10.864 -4.383 12.440", "Al 10.914 0.705 14.448", "N 10.840 -2.466 14.390", "Al 12.419 -1.681 14.878", "N 12.419 -5.189 14.879", "Al 9.314 0.863 6.570", "N 9.314 -2.384 6.317", "Al 10.866 -1.793 7.033", "N 10.866 -4.877 7.105", "Al 10.866 -0.025 9.020", "N 10.866 -1.896 8.994", "Al 12.419 -2.476 9.835", "N 12.419 -4.375 9.835", "Al 12.419 0.011 11.628", "N 12.419 -1.887 11.628", "Al 13.977 -2.519 12.447", "N 13.974 -4.383 12.440", "Al 13.924 0.705 14.448", "N 13.997 -2.466 14.390", "Al 15.592 -1.669 14.897", "N 15.543 -4.901 15.100", "B 6.209 -1.597 14.640"]}}, "clean_slab_r2SCAN": {"slab_gap_eV": 3.51, "ionisation_energy_of_the_highest_filled_level_which_may_be_a_surface_state_eV": 5.92, "largest_move_from_the_crystal's_sites_ang": 0.91}, "rigid_opening_with_guests_r2SCAN": {"columns": ["opening_ang", "energy_J_per_m2", "traction_GPa", "gap_eV"], "rows": ["0 | 0.0 | -0.02 | 4.9", "0.25 | 0.578 | 38.2 | 4.62", "0.45 | 1.426 | 44.5 | 4.34", "0.65 | 2.301 | 42.1 | 3.99", "0.9 | 3.265 | 34.7 | 3.42", "1.4 | 4.59 | 19.0 | 2.49", "2.2 | 5.492 | 5.95 | 1.8", "apart | 5.903 | – | 1.54"]}, "rigid_opening_clean_r2SCAN": {"columns": ["opening_ang", "energy_J_per_m2", "traction_GPa", "gap_eV"], "rows": ["0 | 0.0 | 0.0 | 4.93", "0.25 | 0.578 | 38.1 | 4.64", "0.45 | 1.426 | 44.5 | 4.35", "0.65 | 2.302 | 42.3 | 4.01", "0.9 | 3.273 | 35.0 | 3.47", "1.4 | 4.626 | 19.7 | 2.49", "2.2 | 5.569 | 6.28 | 1.83", "apart | 6.005 | – | 1.73"]}, "notes_on_the_results": {"doubts": ["The clean slab's relaxation reaches its held middle, whose bonds changed by up to 1.4% and whose forces reach 0.5 eV/Å. So a thicker slab may give a lower work."]}, "run_times": ["r²SCAN relaxation of the crystal, in VASP (4 atoms): 196 s on 16 vCPUs (AMD EPYC).", "a search of cuts and their faces on the learned potential PET-MAD (16 atoms): 125 s on 16 vCPUs (AMD EPYC).", "r²SCAN relaxation of a slab, in VASP, 2 runs (16 atoms): 266 to 466 s each on 16 vCPUs (AMD EPYC).", "r²SCAN relaxation of a slab, from a shake, in VASP (16 atoms): 495 s on 16 vCPUs (AMD EPYC).", "a search of faces in a wider cell on the learned potential PET-MAD (64 atoms): 728 s on 16 vCPUs (AMD EPYC).", "r²SCAN relaxation of a slab, in VASP, 2 runs (64 atoms): 514 to 706 s each on 32 vCPUs (AMD EPYC).", "r²SCAN relaxation of a slab, from a shake, in VASP, 2 runs (64 atoms): 2,000 to 3,745 s each on 32 vCPUs (AMD EPYC, Intel Xeon).", "a search of a guest's sites on the learned potential PET-MAD (64 atoms): 291 s on 16 vCPUs (AMD EPYC).", "r²SCAN single point of the closed cell, in VASP, 5 runs (64 atoms): 88 to 514 s each on 32 vCPUs (AMD EPYC, Intel Xeon).", "r²SCAN single point of a slab, in VASP, 6 runs (64 atoms): 296 to 2,452 s each on 32 vCPUs (AMD EPYC, Intel Xeon).", "r²SCAN single point of a partly opened cut, in VASP, 12 runs (64 atoms): 334 to 777 s each on 32 vCPUs (AMD EPYC, Intel Xeon).", "PBEsol relaxation of the crystal, in VASP (4 atoms): 38 s on 16 vCPUs (AMD EPYC).", "PBEsol single point of the closed cell, in VASP, 2 runs (64 atoms): 258 to 389 s each on 32 vCPUs (AMD EPYC).", "PBEsol single point of a slab, in VASP, 4 runs (64 atoms): 474 to 672 s each on 32 vCPUs (AMD EPYC).", "PBEsol single point of a partly opened cut, in VASP, 2 runs (64 atoms): 343 to 413 s each on 32 vCPUs (AMD EPYC, Intel Xeon).", "r²SCAN+rVV10 single point of the closed cell, in VASP, 2 runs (64 atoms): 621 to 637 s each on 32 vCPUs (AMD EPYC).", "r²SCAN+rVV10 single point of a slab, in VASP, 4 runs (64 atoms): 865 to 1,509 s each on 32 vCPUs (AMD EPYC, Intel Xeon).", "r²SCAN+rVV10 single point of a partly opened cut, in VASP, 2 runs (64 atoms): 528 to 629 s each on 32 vCPUs (AMD EPYC).", "HSE06 single point of the closed cell, in VASP, 2 runs (64 atoms): 930 to 988 s each on 32 vCPUs (AMD EPYC).", "HSE06 single point of a slab, in VASP, 2 runs (64 atoms): 1,871 to 2,573 s each on 32 vCPUs (AMD EPYC).", "r²SCAN relaxation of the crystal with its guest, in VASP (64 atoms): 1,377 s on 32 vCPUs (AMD EPYC).", "r²SCAN relaxation of the crystal with its guest, from a shake, in VASP (64 atoms): 1,466 s on 32 vCPUs (Intel Xeon)."]}